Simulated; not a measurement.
{"series": "The size of S on a site of P in crystals with a gap, at the charge +1", "what_changes": "the host", "about": "These values are gathered from the members' own records, and the series may have further members that aren't given here. A pair of members is compared in the methods that have both. The methods disagree on it if two put it in opposite orders, each by more than any stated margin, and it's otherwise too close to tell if one is within that margin. Signs are counted likewise. A percentage is null where the mean size is within the margin. Agreement between methods doesn't show that they're right.", "quantities": [{"quantity": "the relaxation volume with the Fermi level tied to the conduction band's edge, in Å³", "methods_and_checks": ["Plane-wave PAW DFT, from supercells' stresses, with each method on its own lattice. Against measurements, and as a share of their mean size, HSE06 missed the volumes of 12 dopants in Si, Ge, GaAs and diamond by 20% on average, the pressure shifts of 16 levels in Si, Ge, GaAs and InP by 19%, and the traceless dipoles of 6 defects in Si and diamond by 26%, with every clear sign right. Most of those levels' shifts are largely the band's own. No other host was checked, and so no oxide or nitride."], "members": [{"member": "zinc-blende GaP", "HSE06": -1.1, "DD-r²SCAN": -0.8, "r²SCAN": -0.7}, {"member": "zinc-blende InP", "HSE06": 16.8, "DD-r²SCAN": 16.6, "r²SCAN": 16.5}], "agreement": {"margin": 0.7, "all methods": {"on_each_member's_sign": {"agree": 1, "disagree": 0, "too_close_to_tell": 1}, "on_each_pair's_order": {"agree": 1, "disagree": 0}}, "DD-r²SCAN against HSE06": {"on_each_member's_sign": {"agree": 2, "disagree": 0}, "on_each_pair's_order": {"agree": 1, "disagree": 0}, "mean_difference": 0.05, "mean_absolute_difference_as_percent_of_the_mean_size": 2.8, "mean_absolute_difference_in_changes_between_members_as_percent_of_their_mean_size": 2.8}, "r²SCAN against HSE06": {"on_each_member's_sign": {"agree": 1, "disagree": 0, "too_close_to_tell": 1}, "on_each_pair's_order": {"agree": 1, "disagree": 0}, "mean_difference": 0.05, "mean_absolute_difference_as_percent_of_the_mean_size": 3.9, "mean_absolute_difference_in_changes_between_members_as_percent_of_their_mean_size": 3.9}}}]}